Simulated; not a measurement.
{"formula": "SnNbF7", "space_group": "P2_1/m", "property": "phonon spectrum", "method": {"name": "harmonic phonons by finite displacements in r²SCAN+rVV10", "program": "Our DFT code for the forces and phonopy 4.13 for the interpolation, with our own scripts for the force constants and sums", "known_error": "In our tests of r²SCAN, 11 of 136 crystals with a measured structure had an imaginary mode, and in 7 crystals whose lowest mode was at 20i to 73i cm⁻¹, VASP's lay within 9 cm⁻¹ of it."}, "notes": ["The force constants are from frozen waves at 8 distinct wavevectors, on a superlattice that is at least 9 Å across.", "The LO–TO splitting is from Born charges and ε∞ found by perturbation theory in our DFT code with r²SCAN.", "The optical frequencies at Γ are without the shift of the longitudinal modes.", "The zone's boundary is listed only where a wave doubles the cell.", "The dispersion's lines are in the reciprocal axes of the conventional cell, and run from Γ up to the wave that doubles the primitive cell. A point with * is interpolated, which is least sure for the lowest branches, and can make a real mode imaginary. At ζ = 0 the longitudinal modes have their shift for that direction. On a superlattice under 10 Å across, a low mode with * can be off by half or more, as one was in our test of HfVGe.", "A negative frequency is an imaginary one.", "Wavevectors q are in the reciprocal axes of the conventional cell.", "The values leave out spin–orbit coupling.", "The remaining notes are on the crystal's structure and ground state.", "The gap of a halide in r²SCAN+rVV10 is typically 25 to 35% too narrow, by our tests."], "caution": "Some of these results are doubtful; see the notes after them.", "values": {"has_imaginary_modes": true, "most_imaginary_frequency_cm-1": -44, "most_imaginary_at": "Γ", "highest_frequency_cm-1": 712, "optical_frequencies_at_gamma_cm-1": [-44, -24, 52, 55, 68, 75, 77, 77, 100, 101, 112, 113, 123, 124, 134, 139, 141, 169, 195, 231, 250, 251, 254, 262, 264, 274, 278, 285, 285, 306, 310, 324, 329, 330, 355, 360, 366, 389, 391, 392, 397, 416, 437, 449, 482, 607, 623, 630, 649, 654, 656], "highest_longitudinal_frequency_at_gamma_cm-1": 712, "frequencies_at_zone_boundary_cm-1": {"q = (0, 0, 1/2)": [-41, 34, 45, 49, 61, 64, 66, 74, 82, 88, 92, 93, 117, 118, 123, 125, 133, 138, 149, 168, 171, 186, 235, 238, 243, 259, 263, 266, 266, 278, 283, 290, 297, 299, 330, 335, 339, 348, 351, 354, 390, 393, 401, 416, 426, 429, 530, 531, 608, 634, 644, 655, 656, 658], "q = (1/2, 0, 1/2)": [-37, 53, 55, 56, 60, 76, 76, 82, 83, 87, 88, 95, 105, 119, 126, 133, 136, 142, 148, 149, 166, 173, 224, 248, 256, 259, 265, 265, 276, 285, 292, 298, 302, 306, 320, 328, 340, 348, 349, 359, 387, 392, 394, 404, 410, 437, 474, 506, 629, 631, 637, 646, 659, 670], "q = (1/2, 0, 0)": [-27, 38, 44, 52, 52, 64, 66, 87, 88, 89, 93, 115, 120, 126, 136, 137, 138, 149, 151, 156, 173, 182, 218, 247, 248, 258, 263, 265, 265, 281, 283, 302, 303, 306, 311, 323, 329, 342, 349, 355, 382, 385, 394, 397, 434, 441, 493, 497, 629, 630, 639, 644, 654, 702], "q = (0, 1/2, 0)": [26, 26, 43, 43, 56, 56, 80, 80, 85, 85, 96, 96, 116, 116, 121, 121, 135, 135, 138, 138, 184, 184, 241, 241, 261, 261, 264, 264, 286, 286, 294, 294, 295, 295, 323, 323, 346, 346, 362, 362, 393, 393, 411, 411, 431, 431, 462, 462, 613, 613, 652, 652, 685, 685], "q = (1/2, 1/2, 0)": [31, 31, 56, 56, 68, 68, 86, 86, 101, 101, 104, 104, 116, 116, 136, 136, 143, 143, 151, 151, 173, 173, 226, 226, 253, 253, 270, 270, 279, 279, 289, 289, 305, 305, 320, 320, 342, 342, 344, 344, 385, 385, 409, 409, 453, 453, 466, 466, 634, 634, 644, 644, 666, 666], "q = (0, 1/2, 1/2)": [32, 32, 53, 53, 62, 62, 88, 88, 93, 93, 107, 107, 114, 114, 119, 119, 138, 138, 162, 162, 178, 178, 236, 236, 250, 250, 261, 261, 272, 272, 287, 287, 300, 300, 323, 323, 342, 342, 353, 353, 401, 401, 410, 410, 435, 435, 497, 497, 613, 613, 655, 655, 680, 680], "q = (1/2, 1/2, 1/2)": [50, 50, 55, 55, 71, 71, 73, 73, 93, 93, 99, 99, 111, 111, 129, 129, 139, 139, 153, 153, 165, 165, 233, 233, 250, 250, 272, 272, 281, 281, 301, 301, 303, 303, 321, 321, 344, 344, 354, 354, 392, 392, 408, 408, 448, 448, 456, 456, 629, 629, 646, 646, 656, 656]}, "dispersion_cm-1": {"(ζ, 0, 0)": {"ζ = 0": [-44, -24, 0, 0, 0, 52, 55, 68, 77, 77, 81, 100, 112, 113, 123, 124, 128, 134, 141, 153, 169, 200, 231, 250, 251, 254, 262, 273, 274, 278, 285, 300, 308, 310, 324, 329, 332, 355, 366, 366, 389, 391, 392, 398, 416, 445, 482, 508, 607, 630, 641, 649, 654, 707], "ζ = 1/4*": [-38, 13, 34, 37, 48, 52, 63, 79, 85, 86, 94, 99, 115, 121, 127, 132, 136, 137, 147, 148, 170, 196, 225, 242, 253, 257, 266, 267, 273, 275, 288, 303, 306, 306, 316, 324, 330, 354, 355, 361, 386, 386, 396, 396, 423, 443, 487, 504, 618, 629, 643, 644, 654, 704], "ζ = 1/2": [-27, 38, 44, 52, 52, 64, 66, 87, 88, 89, 93, 115, 120, 126, 136, 137, 138, 149, 151, 156, 173, 182, 218, 247, 248, 258, 263, 265, 265, 281, 283, 302, 303, 306, 311, 323, 329, 342, 349, 355, 382, 385, 394, 397, 434, 441, 493, 497, 629, 630, 639, 644, 654, 702]}, "(0, ζ, 0)": {"ζ = 0": [-24, 0, 0, 0, 52, 55, 68, 72, 75, 77, 100, 101, 108, 113, 123, 124, 134, 139, 141, 153, 169, 195, 231, 250, 251, 262, 264, 270, 278, 285, 285, 292, 306, 310, 329, 330, 331, 355, 360, 365, 389, 391, 397, 416, 427, 437, 449, 482, 607, 623, 649, 654, 656, 703], "ζ = 1/4*": [-14, 22, 37, 40, 56, 62, 68, 70, 76, 78, 97, 106, 115, 115, 120, 122, 134, 137, 140, 145, 175, 192, 234, 248, 255, 263, 265, 265, 279, 286, 288, 293, 301, 309, 325, 325, 337, 353, 360, 365, 390, 394, 402, 415, 428, 436, 451, 476, 608, 619, 650, 653, 666, 699], "ζ = 1/2": [26, 26, 43, 43, 56, 56, 80, 80, 85, 85, 96, 96, 116, 116, 121, 121, 135, 135, 138, 138, 184, 184, 241, 241, 261, 261, 264, 264, 286, 286, 294, 294, 295, 295, 323, 323, 346, 346, 362, 362, 393, 393, 411, 411, 431, 431, 462, 462, 613, 613, 652, 652, 685, 685]}, "(0, 0, ζ)": {"ζ = 0": [-44, -24, 0, 0, 0, 52, 55, 68, 76, 77, 77, 100, 112, 113, 120, 123, 124, 134, 141, 169, 193, 196, 231, 250, 251, 254, 262, 273, 274, 278, 285, 299, 306, 310, 324, 329, 338, 355, 360, 365, 389, 391, 392, 414, 416, 437, 482, 550, 607, 630, 649, 654, 656, 659], "ζ = 1/4*": [-42, -7, 31, 37, 46, 54, 64, 73, 74, 82, 96, 100, 101, 116, 123, 124, 130, 136, 142, 166, 184, 192, 234, 242, 243, 262, 265, 268, 271, 272, 285, 298, 300, 302, 328, 332, 336, 353, 353, 361, 390, 393, 396, 416, 422, 430, 503, 545, 607, 632, 647, 654, 656, 659], "ζ = 1/2": [-41, 34, 45, 49, 61, 64, 66, 74, 82, 88, 92, 93, 117, 118, 123, 125, 133, 138, 149, 168, 171, 186, 235, 238, 243, 259, 263, 266, 266, 278, 283, 290, 297, 299, 330, 335, 339, 348, 351, 354, 390, 393, 401, 416, 426, 429, 530, 531, 608, 634, 644, 655, 656, 658]}}, "density_of_states": {"bin_width_cm-1": 40, "percent_of_modes": [3, 10, 12, 11, 4, 3, 11, 10, 10, 5, 5, 3, 2, 0, 0, 4, 6, 1], "percent_imaginary": 0.9}, "mean_frequency_cm-1": null, "zero_point_energy_meV_per_atom": null, "vibrational_entropy_J_per_K_mol_atoms": null, "isochoric_heat_capacity_J_per_K_mol_atoms": null}, "structure": {"cell": {"a": 4.877, "b": 7.264, "c": 6.731, "beta": 93.69}, "sites": [["Sn", "2e", 0.0503, 0.25, 0.1698], ["Nb", "2e", 0.5428, 0.25, 0.7015], ["F", "2e", 0.3773, 0.25, 0.4175], ["F", "2e", 0.404, 0.25, 0.9849], ["F", "2e", 0.8494, 0.25, 0.5447], ["F", "4f", 0.2014, 0.571, 0.1486], ["F", "4f", 0.3193, 0.0399, 0.6942]], "relaxed_in": "r²SCAN+rVV10", "starting_structure": "a guess, made by putting other elements into another crystal's structure, and relaxing or resizing it with learned potentials"}, "ground_state": {"method": "r²SCAN+rVV10", "program": "our DFT code", "energy_above_hull_meV_per_atom": 0, "magnetic_order": "none"}, "notes_on_the_results": {"notes": ["There are imaginary modes at 4 of the 8 wavevectors that were calculated. The lowest calculated mode is 44i cm⁻¹ at Γ. It has 48% of its kinetic energy on F and 47% on Sn, and moves the atoms mostly along b. F moves furthest. So the crystal would distort at 0 K, unless zero-point motion prevents it. Heat can make such a structure stable, which harmonic phonons can't show.", "The sums over the modes don't count as values, since they need every mode to be real. With every imaginary mode, which is 0.9% of all, taken as a real one of the same size, the sums over the zone give a mean frequency of 275 cm⁻¹, a zero-point energy of 51.1 meV per atom, and at 298 K an entropy of 27.2 and a heat capacity of 20.9 J/(K·mol of atoms). The lowest gap in the spectrum runs from 201 to 218 cm⁻¹."]}, "run_times": {"this_property": ["Our DFT code, r²SCAN+rVV10 single point (18 atoms, 48 k-points): 14 s on 4 vCPUs (AMD EPYC).", "Our DFT code, r²SCAN+rVV10 single point, 136 runs: from 6 s (18 atoms, 48 k-points) to 21 s (36 atoms, 24 k-points) on 16 vCPUs, summing to 33 min.", "Our DFT code, r²SCAN DFPT permittivity and Born charges with their ground state (18 atoms, 40 k-points, further k-points of its own for the field's response): 17 s on 16 vCPUs (AMD EPYC).", "phonopy, phonon spectrum and thermal properties from given force constants (18 atoms): 7 s on 4 vCPUs (AMD EPYC).", "phonopy, phonon density of states from given force constants (18 atoms): 4 s on 4 vCPUs (AMD EPYC).", "phonopy, phonon dispersion from given force constants (18 atoms): 2 s on 4 vCPUs (AMD EPYC).", "Together these used 9.0 vCPU-hours."]}}